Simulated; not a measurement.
{"material": "Imm2 SrSi₆N₈(010) on P2₁ HfZrO₄(001) [ferroelectric hafnia (100)]", "family": "junctions of semiconductors and insulators", "design": {"substrate": "HfZrO4 P2_1", "film": "SrSi6N8", "fit": 1}, "method": "One abrupt interface between two stoichiometric slabs in vacuum, at 0 K, with the film strained to the substrate. Indices are on the axes of each space group's standard setting. Each crystal was relaxed beforehand in r²SCAN+rVV10 in VASP. The learned potential PET-MAD ranked its faces and endings, and with D3 chose the arrangement, and but for magnetic metals and some other magnets set the film's thinning and inner displacements and each slab's far face, which DFT holds as they are. r²SCAN+rVV10 in our DFT code (PAW, 480 eV, dipole correction) relaxed up to 6 Å on each side of the interface, and the same atoms of each slab alone, for up to three pairs of endings. The values are those of the pair with the highest work of separation less the cost of its two cuts, which is the potential's less what the bare slabs gain in DFT. Band edges are those of the unstrained bulk crystals in HSE06, plus any spin–orbit shift from r²SCAN in VASP, lined up by the atoms' potentials in each slab's middle, and followed to the interface along any field there.", "check_against_measurements": {"summary": "The valence offsets were compared with published measurements on 103 pairs, whatever face was measured, and the conduction offsets on 40, many of them derived from measured gaps. They were 0.91 and 0.93 eV off (root mean square). Half of the valence offsets were within 0.38 eV, but 19 missed by over 1 eV, and the worst by 3.9 eV. Sorted afterwards, those with a face that is said to be made neutral by a partly filled plane, or with a warning of a field, did no better than predicting no change, and those with a gap of over 6 eV were about 1.2 eV off. The work and the dipole are unchecked. About a fifth of the library was added after this comparison: most of its magnets, ordered alloys and semimetals, every crystal of over 24 atoms, and those with Pr, Nd or a noble gas.", "properties": {"valence offset": {"bar": "missed, with a mean error in a change of 0.92 eV, against a bar of 0.35 and 1.76 for predicting no change", "least_change_taken_as_resolved": "0.95 eV"}, "conduction offset": {"bar": "missed, with a mean error in a change of 0.70 eV, against a bar of 0.35 and 1.42 for predicting no change", "least_change_taken_as_resolved": "0.95 eV"}}}, "known_limit": "Our DFT code often warns that a k-mesh, which is shifted off Γ, lacks the crystal's symmetry. For 107 bulk crystals with that warning, the HSE06 gaps were within 0.1 eV of VASP's. Its effect on the slabs is untested.", "warnings": ["Under this face, HfZrO₄'s ordered cell has planes with unlike shares of Hf and Zr, where a random alloy's are alike. So its bare levels and the values belong to this ordering and ending, and needn't be the alloy's.", "HfZrO₄ is a small ordered cell, which stands for a crystal whose mixed atoms are usually disordered. Its gap and band edges may differ from a random one's by a few tenths of an eV.", "Nothing tests how far the two crystals would react in time, or whether this interface could be grown. Other faces, endings or oxygen contents can give very different values."], "caution": "Some of these results are doubtful; see the notes after them.", "substrate": {"formula": "HfZrO4", "space_group": "P2_1", "lattice_lengths_A": [5.039, 5.06, 5.247], "face": "(001)", "cells_in_the_ending": 1, "outer_planes_before_relaxing": "O, O at 0.5 Å, Hf at 1.0 Å, Hf at 1.4 Å (the cut goes through a plane of O₂, and leaves it partly filled, with O)", "on_the_relaxed_bare_face": "each element's outermost atom lies at a depth of 0.0 Å for O, 0.9 Å for Hf and 3.5 Å for Zr", "hse06_gap_eV": 5.72, "r2scan_rvv10_gap_without_spin_orbit_coupling_eV": 4.6, "spin_orbit_coupling_included": true, "bare_ionisation_energy_eV": 8.74, "bare_electron_affinity_eV": 3.02}, "film": {"formula": "SrSi6N8", "space_group": "Imm2", "lattice_lengths_A": [7.863, 9.268, 4.807], "face": "(010)", "cells_in_the_ending": 1, "outer_planes_before_relaxing": "N₃, Si₂ at 0.3 Å, Si at 0.7 Å, SrN₂ at 1.8 Å", "on_the_relaxed_bare_face": "each element's outermost atom lies at a depth of 0.0 Å for N, 0.2 Å for Si and 1.6 Å for Sr", "note": "The lattice lengths are the unstrained crystal's, and the bare levels the strained film's.", "hse06_gap_eV": 4.44, "r2scan_rvv10_gap_without_spin_orbit_coupling_eV": 3.67, "spin_orbit_coupling_included": true, "bare_ionisation_energy_eV": 7.44, "bare_electron_affinity_eV": 2.99}, "fit": "2 cells of SrSi₆N₈(010) on 3 of HfZrO₄(001), with [001] along [100], in 76.5 Å² and 264 atoms; the film is strained by +4.8% and −3.5% in the plane and +0.2% along its normal", "values": {"valence_offset_eV": 2.52, "conduction_offset_eV": 1.25, "work_of_separation_J_per_m2": 2.47, "shortest_distance_across_A": 1.66, "interface_dipole_eV": 1.22, "alignment": "staggered (type II), with the lower conduction edge in HfZrO₄ and the higher valence edge in SrSi₆N₈"}, "standard_errors": {}, "definitions": {"valence_offset_eV": "The film's valence edge less the substrate's.", "conduction_offset_eV": "The film's conduction edge less the substrate's.", "work_of_separation_J_per_m2": "The energy to part the interface into two relaxed slabs, with the film still strained.", "shortest_distance_across_A": "The shortest distance between an atom of the substrate and one of the film.", "interface_dipole_eV": "How far joining raises the film's levels against the substrate's, from where a common vacuum level puts them."}, "search": ["the learned potential PET-MAD, with D3's dispersion, relaxed 32 placings of 2 pairs of endings, and has a work of separation of 2.52 J/m² for this one", "HfZrO₄ ends, before relaxing and in one cell of its face, in O, O at 0.5 Å, Hf at 1.0 Å, Hf at 1.4 Å (the cut goes through a plane of O₂, and leaves it partly filled, with O)", "SrSi₆N₈ ends, before relaxing and in one cell of its face, in N₃, Si₂ at 0.3 Å, Si at 0.7 Å, SrN₂ at 1.8 Å", "HfZrO₄'s indices are on its ordered cell's axes, and its (001) is the (100) face of its parent ferroelectric hafnia"], "other_endings": ["in the same DFT with HfZrO₄ ending in O, O at 0.5 Å, Zr at 1.1 Å, Zr at 1.4 Å (the cut goes through a plane of O₂, and leaves it partly filled, with O), which ranks 0.25 J/m² behind: valence offset +2.07 eV, conduction offset +0.79 eV, dipole +0.55 eV and work of separation 2.22 J/m², with a bare ionisation energy of 8.96 eV for HfZrO₄ and Si–O nearest across (its joined cell's furthest atom, of O, moved 1.97 Å; less sure, for a rearranged joined cell and a rearranged bare slab)"], "bonding": "shortest distance across 1.66 Å (Si–O, the film's atom first); contacts within 1.17 times their covalent radii and 0.7 Å of both atoms' shortest: Si–O 5.2 per nm² at 1.66–1.69 Å, N–Hf 6.5 per nm² at 2.10–2.66 Å, Sr–O 1.3 per nm² at 2.79 Å", "structure": {"cell_A": [[5.039, 0.0, 0.0], [0.0, 15.181, 0.0], [0.0, 0.0, 53.76]], "symbols": "O O Zr Zr O O O O Hf Hf O O O O Zr Zr O O O O Hf Hf O O O O Zr Zr O O O O Hf Hf O O O O Zr Zr O O O O Hf Hf O O O O Zr Zr O O O O Hf Hf O O O O Zr Zr O O O O Hf Hf O O O O Zr Zr O O O O Hf Hf O O O O Zr Zr O O O O Hf Hf O O O O Zr Zr O O O O Hf Hf O O O O Zr Zr O O O O Hf Hf O O O O Zr Zr O O O O Hf Hf O O O O Zr Zr O O O O Hf Hf O O N N N Si Si Si Sr N N Si Si Si N N N N N N Si Si Si Sr N N Si Si Si N N N N N N Si Si Si Sr N N Si Si Si N N N N N N Si Si Si Sr N N Si Si Si N N N N N N Si Si Si Sr N N Si Si Si N N N N N N Si Si Si Sr N N Si Si Si N N N N N N Si Si Si Sr N N Si Si Si N N N N N N Si Si Si Sr N N Si Si Si N N N", "substrate_atoms": 144, "positions_from_the_learned_potential_A": [[5.01, 1.25, 7.42], [2.55, 3.94, 7.59], [3.82, 2.53, 8.37], [1.22, 5.11, 8.52], [2.29, 1.61, 9.23], [4.96, 3.79, 9.5], [4.92, 1.27, 10.02], [2.31, 4.19, 10.34], [1.2, 2.53, 10.95], [3.86, 5.08, 11.27], [2.83, 1.75, 11.85], [0.19, 3.79, 12.25], [0.18, 1.27, 12.57], [2.89, 4.36, 13.06], [3.86, 2.51, 13.59], [1.18, 5.04, 13.92], [2.14, 1.83, 14.45], [4.84, 3.78, 14.99], [4.83, 1.25, 15.16], [2.17, 4.34, 15.69], [1.16, 2.52, 16.21], [3.87, 5.05, 16.54], [2.86, 1.8, 17.07], [0.2, 3.78, 17.59], [0.19, 1.25, 17.76], [2.9, 4.36, 18.3], [3.86, 2.51, 18.84], [1.18, 5.04, 19.17], [2.14, 1.83, 19.7], [4.84, 3.78, 20.24], [4.83, 1.25, 20.41], [2.17, 4.34, 20.93], [1.16, 2.52, 21.46], [3.87, 5.05, 21.79], [2.86, 1.8, 22.31], [0.2, 3.79, 22.86], [0.16, 1.26, 23.02], [2.9, 4.38, 23.6], [3.87, 2.51, 24.1], [1.19, 5.02, 24.42], [2.1, 1.9, 24.81], [4.93, 3.79, 25.51], [4.93, 1.2, 25.75], [2.3, 4.32, 26.34], [1.27, 2.51, 26.7], [4.02, 5.02, 27.1], [2.87, 1.61, 27.21], [0.09, 3.58, 28.1], [5.01, 6.31, 7.42], [2.55, 9.0, 7.59], [3.82, 7.59, 8.37], [1.22, 10.17, 8.52], [2.29, 6.67, 9.23], [4.96, 8.85, 9.5], [4.92, 6.33, 10.02], [2.31, 9.25, 10.34], [1.2, 7.59, 10.95], [3.86, 10.14, 11.27], [2.83, 6.81, 11.85], [0.19, 8.85, 12.25], [0.18, 6.33, 12.57], [2.89, 9.42, 13.06], [3.86, 7.57, 13.59], [1.18, 10.1, 13.92], [2.14, 6.89, 14.45], [4.84, 8.84, 14.99], [4.83, 6.31, 15.16], [2.17, 9.4, 15.69], [1.16, 7.58, 16.21], [3.87, 10.11, 16.54], [2.86, 6.87, 17.07], [0.2, 8.84, 17.59], [0.19, 6.31, 17.76], [2.9, 9.42, 18.3], [3.86, 7.57, 18.84], [1.18, 10.1, 19.17], [2.14, 6.89, 19.7], [4.84, 8.84, 20.24], [4.83, 6.31, 20.41], [2.17, 9.4, 20.93], [1.16, 7.58, 21.46], [3.87, 10.11, 21.79], [2.86, 6.87, 22.31], [0.17, 8.82, 22.88], [0.21, 6.31, 23.06], [2.85, 9.37, 23.57], [3.83, 7.56, 24.07], [1.14, 10.08, 24.42], [2.14, 6.84, 25.1], [4.81, 8.82, 25.54], [4.7, 6.3, 25.65], [2.15, 9.31, 26.22], [1.05, 7.65, 26.61], [3.54, 10.58, 26.94], [0.75, 6.05, 27.93], [0.42, 10.97, 27.92], [5.01, 11.37, 7.42], [2.55, 14.06, 7.59], [3.82, 12.65, 8.37], [1.22, 0.05, 8.52], [2.29, 11.73, 9.23], [4.96, 13.91, 9.5], [4.92, 11.39, 10.02], [2.31, 14.31, 10.34], [1.2, 12.65, 10.95], [3.86, 0.02, 11.27], [2.83, 11.87, 11.85], [0.19, 13.91, 12.25], [0.18, 11.39, 12.57], [2.89, 14.48, 13.06], [3.86, 12.63, 13.59], [1.18, 15.16, 13.92], [2.14, 11.95, 14.45], [4.84, 13.9, 14.99], [4.83, 11.37, 15.16], [2.17, 14.46, 15.69], [1.16, 12.64, 16.21], [3.87, 15.17, 16.54], [2.86, 11.93, 17.07], [0.2, 13.9, 17.59], [0.19, 11.37, 17.76], [2.9, 14.48, 18.3], [3.86, 12.63, 18.84], [1.18, 15.16, 19.17], [2.14, 11.95, 19.7], [4.84, 13.9, 20.24], [4.83, 11.37, 20.41], [2.17, 14.46, 20.93], [1.16, 12.64, 21.46], [3.87, 15.17, 21.79], [2.86, 11.93, 22.31], [0.2, 13.9, 22.84], [0.22, 11.37, 23.01], [2.87, 14.45, 23.54], [3.86, 12.64, 24.04], [1.15, 15.18, 24.37], [2.3, 11.72, 25.14], [4.85, 13.88, 25.42], [4.85, 11.41, 25.55], [2.17, 14.32, 26.05], [1.11, 12.65, 26.71], [3.75, 15.06, 26.95], [2.81, 12.23, 27.73], [0.28, 13.95, 28.02], [0.75, 10.8, 46.34], [0.75, 6.17, 46.33], [3.28, 12.28, 46.34], [2.33, 10.9, 45.9], [2.33, 6.07, 45.89], [5.02, 12.28, 45.9], [0.14, 8.49, 44.76], [2.94, 6.97, 44.66], [2.94, 10.01, 44.66], [0.01, 12.28, 43.52], [2.59, 6.25, 43.15], [2.59, 10.71, 43.15], [3.36, 12.28, 42.97], [0.85, 6.08, 42.85], [0.85, 10.89, 42.85], [3.37, 7.09, 41.84], [3.37, 9.87, 41.84], [0.87, 8.48, 41.73], [0.09, 6.93, 41.52], [0.09, 10.03, 41.52], [2.55, 8.48, 41.2], [2.67, 12.28, 40.03], [0.39, 10.71, 40.03], [0.39, 6.26, 40.03], [2.55, 8.48, 38.86], [0.08, 10.03, 38.53], [0.08, 6.93, 38.53], [0.86, 8.48, 38.33], [3.37, 9.88, 38.21], [3.37, 7.09, 38.2], [0.85, 10.89, 37.21], [0.85, 6.08, 37.21], [3.38, 12.28, 37.08], [2.6, 10.73, 36.88], [2.6, 6.24, 36.88], [0.03, 12.28, 36.55], [0.15, 8.48, 35.38], [2.91, 6.91, 35.38], [2.91, 10.05, 35.38], [0.03, 12.28, 34.21], [2.62, 6.25, 33.89], [2.62, 10.71, 33.85], [3.39, 12.27, 33.71], [0.87, 6.07, 33.54], [0.86, 10.88, 33.53], [3.4, 7.09, 32.57], [3.4, 9.86, 32.5], [0.91, 8.48, 32.39], [0.1, 6.94, 32.23], [0.12, 10.04, 32.18], [2.59, 8.45, 31.83], [2.58, 12.48, 30.39], [0.5, 10.64, 30.66], [0.44, 6.3, 30.73], [2.69, 8.23, 29.39], [0.15, 9.94, 29.2], [0.1, 6.85, 29.22], [1.0, 8.38, 28.81], [3.56, 9.58, 28.8], [3.46, 6.77, 28.7], [0.75, 3.21, 46.34], [0.75, 13.76, 46.33], [3.28, 4.69, 46.34], [2.33, 3.31, 45.9], [2.33, 13.66, 45.89], [5.02, 4.69, 45.9], [0.14, 0.9, 44.76], [2.94, 14.56, 44.66], [2.94, 2.42, 44.66], [0.01, 4.69, 43.52], [2.59, 13.84, 43.15], [2.59, 3.12, 43.15], [3.36, 4.69, 42.97], [0.85, 13.67, 42.85], [0.85, 3.3, 42.85], [3.37, 14.68, 41.84], [3.37, 2.28, 41.84], [0.87, 0.89, 41.73], [0.09, 14.52, 41.52], [0.09, 2.44, 41.52], [2.55, 0.89, 41.2], [2.67, 4.69, 40.03], [0.39, 3.11, 40.03], [0.39, 13.85, 40.03], [2.55, 0.89, 38.86], [0.08, 2.44, 38.53], [0.08, 14.52, 38.53], [0.86, 0.89, 38.33], [3.37, 2.29, 38.21], [3.37, 14.68, 38.2], [0.85, 3.3, 37.21], [0.85, 13.67, 37.21], [3.38, 4.69, 37.08], [2.6, 3.13, 36.88], [2.6, 13.83, 36.88], [0.03, 4.69, 36.55], [0.15, 0.89, 35.38], [2.91, 14.5, 35.38], [2.91, 2.46, 35.38], [0.03, 4.69, 34.21], [2.59, 13.81, 33.89], [2.59, 3.14, 33.92], [3.38, 4.69, 33.71], [0.83, 13.67, 33.58], [0.84, 3.28, 33.66], [3.33, 14.68, 32.56], [3.34, 2.26, 32.64], [0.8, 0.91, 32.55], [0.04, 14.54, 32.28], [0.04, 2.47, 32.33], [2.47, 0.91, 31.97], [2.54, 4.68, 30.94], [0.4, 3.27, 30.92], [0.39, 13.94, 30.76], [2.4, 1.19, 29.64], [4.81, 2.68, 29.5], [4.97, 14.79, 29.41], [0.7, 1.19, 29.08], [3.13, 2.7, 29.53], [3.29, 14.98, 29.07]], "relaxed_positions_A": [[5.01, 1.25, 7.42], [2.55, 3.94, 7.59], [3.82, 2.53, 8.37], [1.22, 5.11, 8.52], [2.29, 1.61, 9.23], [4.96, 3.79, 9.5], [4.92, 1.27, 10.02], [2.31, 4.19, 10.34], [1.2, 2.53, 10.95], [3.86, 5.08, 11.27], [2.83, 1.75, 11.85], [0.19, 3.79, 12.25], [0.18, 1.27, 12.57], [2.89, 4.36, 13.06], [3.86, 2.51, 13.59], [1.18, 5.04, 13.92], [2.14, 1.83, 14.45], [4.84, 3.78, 14.99], [4.83, 1.25, 15.16], [2.17, 4.34, 15.69], [1.16, 2.52, 16.21], [3.87, 5.05, 16.54], [2.86, 1.8, 17.07], [0.2, 3.78, 17.59], [0.19, 1.25, 17.76], [2.9, 4.36, 18.3], [3.86, 2.51, 18.84], [1.18, 5.04, 19.17], [2.14, 1.83, 19.7], [4.84, 3.78, 20.24], [4.83, 1.25, 20.41], [2.17, 4.34, 20.93], [1.16, 2.52, 21.46], [3.87, 5.05, 21.79], [2.86, 1.8, 22.31], [0.21, 3.79, 22.84], [0.15, 1.26, 23.0], [2.92, 4.41, 23.59], [3.88, 2.53, 24.13], [1.2, 5.01, 24.45], [2.08, 1.96, 24.76], [4.94, 3.79, 25.51], [4.98, 1.19, 25.74], [2.31, 4.34, 26.31], [1.29, 2.51, 26.73], [4.0, 5.04, 27.16], [2.92, 1.62, 27.09], [0.14, 3.63, 28.09], [5.01, 6.31, 7.42], [2.55, 9.0, 7.59], [3.82, 7.59, 8.37], [1.22, 10.17, 8.52], [2.29, 6.67, 9.23], [4.96, 8.85, 9.5], [4.92, 6.33, 10.02], [2.31, 9.25, 10.34], [1.2, 7.59, 10.95], [3.86, 10.14, 11.27], [2.83, 6.81, 11.85], [0.19, 8.85, 12.25], [0.18, 6.33, 12.57], [2.89, 9.42, 13.06], [3.86, 7.57, 13.59], [1.18, 10.1, 13.92], [2.14, 6.89, 14.45], [4.84, 8.84, 14.99], [4.83, 6.31, 15.16], [2.17, 9.4, 15.69], [1.16, 7.58, 16.21], [3.87, 10.11, 16.54], [2.86, 6.87, 17.07], [0.2, 8.84, 17.59], [0.19, 6.31, 17.76], [2.9, 9.42, 18.3], [3.86, 7.57, 18.84], [1.18, 10.1, 19.17], [2.14, 6.89, 19.7], [4.84, 8.84, 20.24], [4.83, 6.31, 20.41], [2.17, 9.4, 20.93], [1.16, 7.58, 21.46], [3.87, 10.11, 21.79], [2.86, 6.87, 22.31], [0.18, 8.83, 22.85], [0.22, 6.31, 23.05], [2.87, 9.38, 23.55], [3.84, 7.55, 24.08], [1.15, 10.08, 24.43], [2.15, 6.85, 25.09], [4.83, 8.82, 25.52], [4.71, 6.3, 25.66], [2.17, 9.31, 26.2], [1.06, 7.65, 26.61], [3.55, 10.59, 26.94], [0.77, 6.06, 27.92], [0.44, 10.98, 27.9], [5.01, 11.37, 7.42], [2.55, 14.06, 7.59], [3.82, 12.65, 8.37], [1.22, 0.05, 8.52], [2.29, 11.73, 9.23], [4.96, 13.91, 9.5], [4.92, 11.39, 10.02], [2.31, 14.31, 10.34], [1.2, 12.65, 10.95], [3.86, 0.02, 11.27], [2.83, 11.87, 11.85], [0.19, 13.91, 12.25], [0.18, 11.39, 12.57], [2.89, 14.48, 13.06], [3.86, 12.63, 13.59], [1.18, 15.16, 13.92], [2.14, 11.95, 14.45], [4.84, 13.9, 14.99], [4.83, 11.37, 15.16], [2.17, 14.46, 15.69], [1.16, 12.64, 16.21], [3.87, 15.17, 16.54], [2.86, 11.93, 17.07], [0.2, 13.9, 17.59], [0.19, 11.37, 17.76], [2.9, 14.48, 18.3], [3.86, 12.63, 18.84], [1.18, 15.16, 19.17], [2.14, 11.95, 19.7], [4.84, 13.9, 20.24], [4.83, 11.37, 20.41], [2.17, 14.46, 20.93], [1.16, 12.64, 21.46], [3.87, 15.17, 21.79], [2.86, 11.93, 22.31], [0.21, 13.9, 22.82], [0.22, 11.37, 23.0], [2.89, 14.46, 23.52], [3.87, 12.64, 24.05], [1.17, 15.2, 24.37], [2.3, 11.73, 25.12], [4.87, 13.88, 25.4], [4.85, 11.41, 25.53], [2.18, 14.33, 26.02], [1.11, 12.66, 26.72], [3.76, 15.07, 26.93], [2.83, 12.26, 27.7], [0.28, 13.95, 28.01], [0.76, 10.83, 46.34], [0.76, 6.2, 46.34], [3.28, 12.31, 46.35], [2.33, 10.94, 45.9], [2.33, 6.1, 45.9], [5.02, 12.31, 45.9], [0.14, 8.52, 44.76], [2.95, 7.0, 44.66], [2.95, 10.04, 44.66], [0.02, 12.31, 43.53], [2.6, 6.28, 43.15], [2.6, 10.74, 43.15], [3.36, 12.31, 42.98], [0.85, 6.11, 42.85], [0.85, 10.92, 42.85], [3.38, 7.12, 41.85], [3.38, 9.9, 41.85], [0.87, 8.51, 41.73], [0.09, 6.96, 41.52], [0.09, 10.06, 41.52], [2.55, 8.51, 41.2], [2.67, 12.31, 40.03], [0.39, 10.74, 40.03], [0.39, 6.29, 40.03], [2.56, 8.51, 38.86], [0.08, 10.07, 38.54], [0.08, 6.96, 38.54], [0.87, 8.51, 38.33], [3.37, 9.91, 38.21], [3.37, 7.12, 38.21], [0.85, 10.92, 37.21], [0.86, 6.11, 37.21], [3.39, 12.31, 37.09], [2.6, 10.76, 36.88], [2.6, 6.27, 36.88], [0.04, 12.31, 36.56], [0.15, 8.51, 35.39], [2.91, 6.94, 35.39], [2.91, 10.09, 35.39], [0.04, 12.31, 34.22], [2.62, 6.28, 33.89], [2.63, 10.74, 33.86], [3.39, 12.3, 33.69], [0.88, 6.1, 33.53], [0.87, 10.91, 33.53], [3.41, 7.12, 32.56], [3.42, 9.89, 32.49], [0.92, 8.51, 32.37], [0.11, 6.97, 32.23], [0.13, 10.07, 32.18], [2.6, 8.48, 31.83], [2.59, 12.54, 30.46], [0.52, 10.69, 30.65], [0.44, 6.3, 30.73], [2.71, 8.25, 29.4], [0.17, 9.97, 29.2], [0.12, 6.87, 29.22], [1.01, 8.4, 28.81], [3.58, 9.59, 28.78], [3.48, 6.8, 28.67], [0.76, 3.24, 46.34], [0.76, 13.79, 46.34], [3.28, 4.72, 46.35], [2.33, 3.35, 45.9], [2.33, 13.69, 45.9], [5.02, 4.72, 45.9], [0.14, 0.93, 44.76], [2.95, 14.59, 44.66], [2.95, 2.45, 44.66], [0.02, 4.72, 43.53], [2.6, 13.87, 43.15], [2.6, 3.15, 43.15], [3.36, 4.72, 42.98], [0.85, 13.7, 42.85], [0.85, 3.33, 42.85], [3.38, 14.71, 41.85], [3.38, 2.31, 41.85], [0.87, 0.92, 41.73], [0.09, 14.55, 41.52], [0.09, 2.47, 41.52], [2.55, 0.92, 41.2], [2.67, 4.72, 40.03], [0.39, 3.15, 40.03], [0.39, 13.88, 40.03], [2.56, 0.92, 38.86], [0.08, 2.47, 38.54], [0.08, 14.55, 38.54], [0.87, 0.92, 38.33], [3.37, 2.32, 38.21], [3.37, 14.71, 38.21], [0.85, 3.33, 37.21], [0.86, 13.7, 37.21], [3.39, 4.72, 37.09], [2.6, 3.17, 36.88], [2.6, 13.86, 36.88], [0.04, 4.72, 36.56], [0.15, 0.92, 35.39], [2.91, 14.53, 35.39], [2.91, 2.49, 35.39], [0.04, 4.72, 34.22], [2.59, 13.85, 33.89], [2.59, 3.17, 33.92], [3.39, 4.72, 33.69], [0.84, 13.69, 33.56], [0.85, 3.32, 33.64], [3.33, 14.71, 32.55], [3.34, 2.3, 32.63], [0.8, 0.94, 32.55], [0.04, 14.58, 32.28], [0.04, 2.5, 32.32], [2.47, 0.94, 31.95], [2.55, 4.67, 30.96], [0.38, 3.28, 30.9], [0.39, 13.99, 30.74], [2.4, 1.24, 29.65], [4.8, 2.71, 29.47], [4.97, 14.84, 29.39], [0.7, 1.23, 28.99], [3.11, 2.77, 29.41], [3.3, 15.04, 29.03]], "largest_force_eV_per_A": 0.035}, "notes_on_the_results": {"warnings": ["HfZrO₄'s bare levels, and so the dipole, are those of its partly filled plane, and may be far from a real surface's. So may the line-up, where the crystals hardly bond.", "The joined cell has rearranged, moving an atom of O in HfZrO₄ by 2.3 Å, and another search could end elsewhere.", "Alone, the slab of SrSi₆N₈ has rearranged, moving an atom of N by 2.1 Å. Its bare levels are that slab's, and the work is measured against it."]}, "run_times": ["structure search with the learned potential PET-MAD and D3 (264 atoms): 1,062 s on 16 vCPUs (AMD EPYC).", "r²SCAN+rVV10 potentials and edges of a bulk crystal in our DFT code, 2 runs (12 to 15 atoms): 9 to 15 s each on 16 vCPUs (AMD EPYC, Intel Xeon).", "HSE06 band edges of a bulk crystal in our DFT code, 2 runs (12 to 15 atoms): 12 to 15 s each on 16 vCPUs (AMD EPYC, Intel Xeon).", "r²SCAN+rVV10 relaxation of a slab in our DFT code, 6 runs (120 to 264 atoms): 111 to 3,880 s each on 16 vCPUs (AMD EPYC, Intel Xeon).", "r²SCAN+rVV10 single point of a slab in our DFT code, 5 runs (120 to 264 atoms): 40 to 425 s each on 16 vCPUs (AMD EPYC, Intel Xeon)."]}